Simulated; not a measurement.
{"material": "amorphous Ge₃₉Si₁₃Se₄₈", "family": "chalcogenide glasses", "design": {"Ge": 39, "As": 0, "Sb": 0, "Si": 13, "Ga": 0, "chalcogens": {"Se": 100}}, "nominal_atomic_percent": {"Ge": 39, "Si": 13, "Se": 48.0}, "method": "One small cell of this glass, which a learned potential quenched from the melt. r²SCAN-D3 in the DFT code relaxed the atoms without spin, in a cell whose volume the potential had set, and HSE06 was run on the result. A gap lies between a cell's highest filled and lowest empty levels at Γ. The gap without tail states leaves about four orbitals per hundred atoms out of each band. The formation energy is from the elements' crystals, with no correction. The quench is many orders of magnitude faster than any real melt's, and the glass has no hydrogen or pores, so a deposited film may be denser or lighter. This composition may crystallise or unmix when it is really melted. In tests r²SCAN-D3 lowered the potential's resting cells by 20 to 75 meV/atom, so the potential's structures are approximate.", "check_against_measurements": "None of these values has been checked against measurements.", "atoms_in_the_cell": {"Ge": 31, "Se": 38, "Si": 10}, "shows_crystalline_order": false, "formation_energy_ev_per_atom": -0.151, "r2scan_gap_ev": 0.681, "r2scan_gap_without_tail_states_ev": 1.399, "hse06_gap_ev": 0.959, "hse06_gap_without_tail_states_ev": 1.761, "relaxation": {"converged": true, "steps": 9, "energy_change_ev": -1.737, "largest_force_left_ev_per_angstrom": 0.035}, "structure_from_the_learned_potential": {"cubic_cell_side_angstrom": 12.968, "positions_angstrom": {"Ge": [[0.315, 9.08, 7.705], [2.315, 11.98, 12.438], [0.64, 1.842, 1.306], [12.429, 12.911, 9.471], [7.133, 8.962, 6.78], [9.078, 11.733, 11.577], [7.57, 8.084, 3.017], [5.93, 8.484, 0.021], [7.395, 3.581, 4.255], [11.515, 12.148, 11.625], [6.414, 9.834, 9.08], [3.017, 4.969, 8.97], [10.508, 11.819, 8.275], [3.488, 8.289, 6.439], [11.071, 12.255, 5.895], [1.689, 11.771, 9.975], [2.235, 6.157, 6.92], [3.576, 6.591, 2.352], [12.794, 2.428, 8.818], [7.341, 12.942, 3.568], [11.666, 9.565, 11.407], [0.652, 4.931, 9.917], [3.138, 10.264, 1.281], [10.624, 5.936, 3.917], [6.855, 7.889, 10.567], [0.114, 12.582, 0.478], [1.636, 4.45, 5.084], [10.32, 1.519, 4.663], [3.948, 9.975, 8.393], [8.146, 11.692, 9.273], [8.718, 6.935, 8.899]], "Se": [[7.936, 1.39, 5.548], [7.651, 4.492, 8.295], [9.097, 9.38, 12.398], [3.294, 4.368, 0.209], [6.674, 3.577, 11.884], [1.632, 2.489, 6.867], [10.984, 9.45, 8.936], [0.07, 2.155, 3.628], [0.746, 6.619, 11.72], [9.758, 0.177, 2.509], [3.463, 8.093, 0.162], [6.666, 6.586, 1.406], [5.629, 10.69, 1.611], [3.885, 0.821, 12.578], [6.044, 10.791, 5.425], [3.419, 12.305, 8.407], [12.444, 3.597, 0.212], [8.452, 6.775, 4.809], [5.583, 7.138, 6.336], [3.402, 8.852, 3.883], [4.366, 2.986, 8.986], [0.05, 6.527, 7.93], [4.021, 4.108, 4.425], [4.817, 6.319, 10.169], [10.225, 5.802, 10.451], [10.772, 7.239, 1.703], [1.873, 9.304, 9.772], [6.887, 0.794, 9.134], [3.457, 0.342, 4.358], [10.915, 3.292, 7.522], [6.326, 2.101, 2.382], [10.227, 10.248, 4.86], [9.629, 3.65, 3.117], [9.893, 2.205, 10.837], [7.543, 0.149, 12.733], [12.804, 10.939, 2.219], [0.512, 11.994, 5.838], [1.059, 6.257, 2.443]], "Si": [[7.672, 1.692, 11.071], [9.688, 3.916, 9.328], [2.984, 2.271, 1.119], [5.937, 4.334, 9.877], [5.648, 9.485, 3.603], [1.378, 1.002, 5.128], [4.133, 2.194, 3.188], [10.573, 10.971, 2.735], [9.452, 9.085, 1.767], [1.116, 5.159, 0.45]]}}, "structure_relaxed_by_dft": {"cubic_cell_side_angstrom": 12.968, "positions_angstrom": {"Ge": [[0.317, 9.182, 7.807], [2.304, 11.878, 12.383], [0.501, 1.776, 1.339], [12.378, 12.828, 9.493], [7.576, 8.824, 6.862], [9.098, 11.92, 11.748], [7.683, 7.963, 2.965], [5.822, 8.358, 0.062], [7.3, 3.646, 4.167], [11.566, 11.925, 11.654], [6.601, 9.901, 8.953], [2.931, 5.422, 9.042], [10.532, 11.697, 8.269], [3.811, 8.314, 6.489], [11.015, 12.209, 5.874], [1.666, 11.743, 9.921], [2.344, 6.277, 6.795], [3.663, 6.335, 2.234], [0.009, 2.392, 8.931], [7.136, 12.959, 3.566], [11.481, 9.33, 11.508], [0.467, 5.234, 9.93], [3.143, 10.271, 1.304], [10.583, 5.558, 3.409], [6.933, 8.12, 10.688], [0.108, 12.461, 0.49], [1.387, 4.668, 4.916], [10.17, 1.442, 4.639], [4.097, 10.143, 8.339], [8.235, 11.801, 9.411], [8.554, 6.843, 8.96]], "Se": [[7.762, 1.328, 5.518], [7.675, 4.407, 8.364], [8.998, 9.518, 12.402], [3.102, 4.378, 0.153], [6.512, 3.587, 11.887], [1.514, 2.53, 6.856], [10.943, 9.356, 9.001], [0.026, 2.13, 3.679], [0.577, 6.748, 11.903], [9.772, 12.915, 2.527], [3.421, 8.087, 0.081], [6.814, 6.514, 1.255], [5.802, 10.472, 1.517], [3.81, 0.798, 12.642], [6.514, 10.779, 5.301], [3.388, 12.417, 8.384], [12.323, 3.63, 0.37], [8.758, 6.74, 4.638], [5.844, 7.092, 6.52], [3.671, 8.775, 4.038], [4.183, 3.326, 8.826], [0.102, 6.716, 7.789], [3.794, 4.21, 4.389], [4.944, 6.444, 10.28], [10.324, 5.832, 10.329], [10.795, 7.165, 1.39], [2.086, 9.278, 9.701], [6.977, 0.882, 9.134], [3.4, 0.377, 4.337], [10.941, 3.119, 7.638], [6.051, 2.273, 2.371], [10.544, 10.023, 4.944], [9.172, 3.658, 2.564], [9.841, 2.271, 11.081], [7.425, 0.248, 12.852], [12.928, 10.958, 2.341], [0.504, 12.008, 6.048], [1.114, 6.392, 2.508]], "Si": [[7.615, 1.723, 11.147], [9.743, 3.83, 9.403], [2.82, 2.264, 1.097], [5.851, 4.381, 9.881], [5.86, 9.399, 3.638], [1.33, 0.956, 5.184], [3.915, 2.301, 3.16], [10.663, 10.809, 2.826], [9.55, 8.977, 1.751], [0.975, 5.235, 0.544]]}}, "run_times": ["a learned potential's quench at 0.5 K/ps in LAMMPS, 4 melts to a run, 4 runs (400 atoms): 4,864 to 7,209 s each on 4 vCPUs (AMD EPYC, Intel Xeon).", "a learned potential's quench of 6 small cells in LAMMPS (79 atoms): 254 s on 4 vCPUs (AMD EPYC).", "r²SCAN-D3 relaxation, 6 runs (79 to 81 atoms): 63 to 226 s each on 16 vCPUs (AMD EPYC, Intel Xeon).", "r²SCAN-D3 single point, 6 runs (79 to 81 atoms): 9 to 20 s each on 16 vCPUs (AMD EPYC, Intel Xeon).", "HSE06 single point, 6 runs (79 to 81 atoms): 21 to 48 s each on 16 vCPUs (AMD EPYC, Intel Xeon)."]}